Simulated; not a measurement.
{"subject": "Diffusion of Bi along the coincidence interface of Cu(111) with Ti-terminated TiN(111)", "series": ["Solutes and the host's own atoms diffusing along the coincidence interface of Cu(111) with Ti-terminated TiN(111), in which the moving element changes", "Diffusion of Bi along interfaces of Cu (fcc), in which the liner or cap changes"], "method": "Plane-wave PAW r²SCAN, at a cutoff of 510 eV, with no spin–orbit coupling, zero-point energy, tunnelling or entropy. The periodic cell has 147 sites and one defect, 8.8 Å from its images. Its size is fixed, as are the atoms at its second interface, 14.7 Å away through the Cu and 9.6 Å on the other side. The perfect crystal's cell has 108 sites, and meshes that are about as dense. A learned potential proposed the defect's forms and the hops between them, some of several atoms at once, from 4.5 Å into the Cu, where heights are negative, to 1.0 Å beyond the interface. The guest wasn't tried on the sites of the TiN or inside that, where it may lie lower. An optimiser of ours then relaxed on r²SCAN's forces the forms that might be lowest, and the forms and saddles of the lowest routes, aiming at 0.03 eV/Å, on 6 k-points and with a Gaussian smearing of 0.25 eV. Those runs had no spin. It passed by those of the host's hops that the potential, corrected by the case's DFT results, put about 0.3 eV or more under their route's top. Hops in which atoms pass from site to site in a ring round the cell were left out. Each relaxed hop was traced from end to end, in steps that move no atom by more than about 1 Å, so a short one may have no points but its ends and its top. No frequencies were calculated. Each energy is a single point on 35 k-points, with a search for lower electronic states, extrapolated from a smearing of 0.15 eV. There the program solves a few k-points and interpolates to the rest, and the search's trials take a coarser mesh. The other methods are such single points on r²SCAN's deciding structures, on 35 k-points, scaled to their own volume of Cu: PBEsol (480 eV, lengths × 0.9964) and RPBE (480 eV, lengths × 1.0269). Lengths, charges and moments are r²SCAN's. A route is a chain of hops that carries Bi on without end, at least partly along the named direction, and its migration barrier is its highest point over that defect's lowest form. A guest and its vacancy or extra atom travel together, within about half the cell's width, so routes on which they part are left out. Each activation energy counts from the lowest state in its own cell, so where the interface binds the mover it can have a higher one than the crystal and still carry more. An activation energy adds the cost of forming that defect from the lowest state of Bi in the same cell, with the host's atoms taken from or given to the perfect crystal.", "known_errors": "In random cases without a gap, a second search, twice as hard and on another potential, changed the easiest direction's value by 0.03 eV on average (2% of the mean value), and by over 0.1 eV in 4 of 32, and the other direction's by 0.02 eV on average (1% of the mean value), and by over 0.1 eV in 3 of 32. In tests, mostly of metals' grain boundaries, a new search in a cell of about twice the area changed the easiest direction's value by 0.15 eV on average (8% of the mean value), and by over 0.1 eV in 7 of 12, and the other direction's by 0.13 eV on average (6% of the mean value), and by over 0.1 eV in 3 of 11. One ordered boundary or interface at 0 K isn't a real one, which is more disordered and has many routes.", "lab_check": "This sort missed its lab check, of activation energies along wires' interfaces. Differences between liners or caps were off by 0.39 eV, or 128% of their measured size. Real liners and caps are often amorphous, and ours are crystals.", "clean_interface": {"method": "r²SCAN", "surface_cells_of_wire_and_partner": [4, 3], "angle_between_their_shortest_lattice_vectors_deg": 30.0, "wire_strain_percent": 0, "partner_principal_strains_percent": [-2.4, -2.4], "wire_thickness_A": 14.7, "partner_thickness_A": 9.6, "wire_atoms_in_a_full_layer": 12, "wire_atoms_added_at_the_interface": 0, "wires_outer_layers": [{"atoms": 12, "spacing_from_the_partners_first_layer_A": 2.27}], "pairs_across_the_interface": {"Cu-N": {"shortest_A": 3.52}, "Cu-Ti": {"shortest_A": 2.5, "within_3.5_A": {"pairs_per_nm2": 54.2, "mean_A": 2.87}}}, "work_of_separation_J_m2": 3.65, "work_of_parting_one_layer_within_the_wire_J_m2": 3.0, "found_by": "learned potentials' searches over translations and the number of the wire's atoms, with the lowest forms relaxed in r²SCAN. The orientation and termination were chosen, and the interface was kept sharp."}, "in_the_perfect_crystal": [{"defect": "Bi on a site", "searched": {"PET-MAD": {"starts": 5, "forms": 1}, "r²SCAN": {"forms": 1}}, "forms": [{"form": "A", "Bi": {"neighbours_A": {"Cu": [2.66, 2.66, 2.66, 2.67, 2.67, 2.67, 2.67, 2.67, 2.67, 2.67, 2.67, 2.67]}, "next_atom_beyond_those_A": 3.59, "Voronoi_volume_A3": 13.4, "from_the_nearest_Cu_site_A": 0.0, "Bader_charge_e": 0.14}, "over_the_lowest_form_eV": {"r²SCAN": 0.0}}], "lowest_form_over_the_lowest_state_of_Bi_here_eV": {"r²SCAN": 0.0, "PBEsol": 0.0, "RPBE": 0.0}}, {"defect": "Bi in place of Cu, with one Cu vacancy", "searched": {"PET-MAD": {"starts": 20, "forms": 5, "paths": 9}, "r²SCAN": {"forms": 2, "paths": 2, "further_tops_looked_at": 1}}, "forms": [{"form": "A", "Bi": {"neighbours_A": {"Cu": [2.59, 2.59, 2.59, 2.59, 2.67, 2.67, 2.77, 2.77, 2.78, 2.78, 2.85]}, "next_atom_beyond_those_A": 3.34, "Voronoi_volume_A3": 15.1, "from_the_nearest_Cu_site_A": 0.32, "Bader_charge_e": 0.17}, "emptiest_Cu_site_before_it_was_emptied": {"neighbours_A": {"Cu": [2.53, 2.53, 2.53, 2.53, 2.53, 2.53, 2.53, 2.53, 2.53, 2.53, 2.53, 2.53]}, "next_atom_beyond_those_A": 3.58, "Voronoi_volume_A3": 11.4}, "nearest_atom_to_that_site_now_A": 2.21, "Bi_to_that_A": 2.21, "over_the_lowest_form_eV": {"r²SCAN": 0.0}}, {"form": "B", "Bi": {"neighbours_A": {"Cu": [2.65, 2.66, 2.66, 2.66, 2.66, 2.67, 2.67, 2.68, 2.68, 2.68, 2.68, 2.68]}, "next_atom_beyond_those_A": 3.57, "Voronoi_volume_A3": 13.4, "from_the_nearest_Cu_site_A": 0.03, "Bader_charge_e": 0.14}, "emptiest_Cu_site_before_it_was_emptied": {"neighbours_A": {"Cu": [2.53, 2.53, 2.53, 2.53, 2.53, 2.53, 2.53, 2.53, 2.53, 2.53, 2.53, 2.53]}, "next_atom_beyond_those_A": 3.58, "Voronoi_volume_A3": 11.4}, "nearest_atom_to_that_site_now_A": 2.39, "Bi_to_that_A": 4.35, "over_the_lowest_form_eV": {"r²SCAN": 0.59}}], "lowest_form_over_the_lowest_state_of_Bi_here_eV": {"r²SCAN": 0.55, "PBEsol": 0.65, "RPBE": 0.49}, "main_hops": [{"hop": 1, "between_forms": ["A", "A"], "atoms_that_move_A": [["Bi", 1.89]], "Bi_at_the_top": {"neighbours_A": {"Cu": [2.51, 2.51, 2.51, 2.51, 2.84, 2.84, 2.84, 2.85]}, "next_atom_beyond_those_A": 3.33, "Voronoi_volume_A3": 16.3, "Bader_charge_e": 0.26}, "top_over_its_two_ends_eV": {"r²SCAN": [0.31, 0.31]}, "top_over_the_lowest_form_eV": {"r²SCAN": 0.31}}, {"hop": 2, "between_forms": ["A", "B"], "atoms_that_move_A": [["Cu", 2.38]], "Cu_at_the_top": {"neighbours_A": {"Cu": [2.33, 2.34, 2.35, 2.37]}, "next_atom_beyond_those_A": 2.69, "Voronoi_volume_A3": 14.6, "Bader_charge_e": 0.06}, "top_over_its_two_ends_eV": {"r²SCAN": [0.91, 0.33]}, "top_over_the_lowest_form_eV": {"r²SCAN": 0.91}}], "lowest_route_in_any_direction": {"hops_in_a_repeat": 7, "repeat_A": 2.53, "highest_hop": 2, "migration_barrier_eV": {"r²SCAN": 0.91, "PBEsol": 0.92, "RPBE": 0.78}}}, {"defect": "Bi as an interstitial, or on a site beside an interstitial Cu atom", "not_calculated": "The learned potential put this defect's forms, and any routes that it found, over 1 eV above another's."}], "at_the_interface": [{"defect": "Bi on a site", "searched": {"PET-MAD": {"starts": 20, "forms": 4}, "r²SCAN": {"forms": 2}}, "forms": [{"form": "A", "Bi": {"height_A": -1.16, "neighbours_A": {"Cu": [2.53, 2.61, 2.69, 2.69, 2.69, 2.7, 2.71, 2.74, 2.75], "Ti": [2.66]}, "next_atom_beyond_those_A": 3.08, "Voronoi_volume_A3": 14.4, "from_the_nearest_Cu_site_A": 0.13}, "over_the_lowest_form_eV": {"r²SCAN": 0.0}}, {"form": "B", "Bi": {"height_A": -1.12, "neighbours_A": {"Cu": [2.56, 2.56, 2.57, 2.71, 2.71, 2.71, 2.73, 2.73, 2.73], "Ti": [2.86, 2.86, 2.87]}, "next_atom_beyond_those_A": 3.63, "Voronoi_volume_A3": 14.1, "from_the_nearest_Cu_site_A": 0.06}, "over_the_lowest_form_eV": {"r²SCAN": 0.04}}], "lowest_form_over_the_lowest_state_of_Bi_here_eV": {"r²SCAN": 0.0, "PBEsol": 0.0, "RPBE": 0.0}}, {"defect": "Bi in place of Cu, with one Cu vacancy", "searched": {"PET-MAD": {"starts": 96, "forms": 63, "paths": 78}, "r²SCAN": {"forms": 9, "paths": 7}}, "forms": [{"form": "A", "Bi": {"height_A": -1.12, "neighbours_A": {"Cu": [2.58, 2.62, 2.62, 2.68, 2.69, 2.71, 2.9, 3.02], "Ti": [2.77, 2.78, 3.23]}, "next_atom_beyond_those_A": 3.26, "Voronoi_volume_A3": 16.1, "from_the_nearest_Cu_site_A": 0.66, "Bader_charge_e": -0.34}, "emptiest_Cu_site_before_it_was_emptied": {"height_A": -1.16, "neighbours_A": {"Cu": [2.4, 2.49, 2.53, 2.53, 2.54, 2.54, 2.54, 2.59, 2.66], "Ti": [2.5]}, "next_atom_beyond_those_A": 3.12, "Voronoi_volume_A3": 12.5}, "nearest_atom_to_that_site_now_A": 1.75, "Bi_to_that_A": 1.75, "over_the_lowest_form_eV": {"r²SCAN": 0.0}}, {"form": "B", "Bi": {"height_A": -1.13, "neighbours_A": {"Cu": [2.58, 2.6, 2.62, 2.63, 2.69, 2.85, 2.97, 3.02, 3.12], "Ti": [2.7, 2.87]}, "next_atom_beyond_those_A": 3.25, "Voronoi_volume_A3": 16.2, "from_the_nearest_Cu_site_A": 0.72, "Bader_charge_e": -0.34}, "emptiest_Cu_site_before_it_was_emptied": {"height_A": -1.16, "neighbours_A": {"Cu": [2.4, 2.49, 2.53, 2.53, 2.54, 2.54, 2.54, 2.59, 2.66], "Ti": [2.5]}, "next_atom_beyond_those_A": 3.12, "Voronoi_volume_A3": 12.5}, "nearest_atom_to_that_site_now_A": 2.02, "Bi_to_that_A": 2.02, "over_the_lowest_form_eV": {"r²SCAN": 0.07}}, {"form": "C", "Bi": {"height_A": -1.16, "neighbours_A": {"Cu": [2.62, 2.63, 2.65, 2.7, 2.7, 2.71], "Ti": [2.83, 2.85, 2.87]}, "next_atom_beyond_those_A": 3.6, "Voronoi_volume_A3": 16.4, "from_the_nearest_Cu_site_A": 1.42, "Bader_charge_e": -0.41}, "emptiest_Cu_site_before_it_was_emptied": {"height_A": -1.16, "neighbours_A": {"Cu": [2.4, 2.49, 2.53, 2.53, 2.54, 2.54, 2.54, 2.59, 2.66], "Ti": [2.5]}, "next_atom_beyond_those_A": 3.12, "Voronoi_volume_A3": 12.5}, "nearest_atom_to_that_site_now_A": 1.33, "Bi_to_that_A": 1.42, "host_atoms_well_off_their_sites": 6, "over_the_lowest_form_eV": {"r²SCAN": 0.09}}, {"form": "D", "Bi": {"height_A": -1.18, "neighbours_A": {"Cu": [2.57, 2.63, 2.65, 2.67, 2.68, 2.88, 3.12, 3.15], "Ti": [2.73, 2.86, 3.17]}, "next_atom_beyond_those_A": 3.5, "Voronoi_volume_A3": 16.5, "from_the_nearest_Cu_site_A": 0.43, "Bader_charge_e": -0.28}, "emptiest_Cu_site_before_it_was_emptied": {"height_A": -1.16, "neighbours_A": {"Cu": [2.4, 2.49, 2.53, 2.53, 2.54, 2.54, 2.54, 2.59, 2.66], "Ti": [2.5]}, "next_atom_beyond_those_A": 3.12, "Voronoi_volume_A3": 12.5}, "nearest_atom_to_that_site_now_A": 1.25, "Bi_to_that_A": 2.12, "host_atoms_well_off_their_sites": 6, "over_the_lowest_form_eV": {"r²SCAN": 0.17}}, {"form": "E", "Bi": {"height_A": -1.18, "neighbours_A": {"Cu": [2.57, 2.62, 2.64, 2.68, 2.73, 2.75, 2.81, 2.88, 3.01], "Ti": [2.62, 3.17, 3.18]}, "next_atom_beyond_those_A": 3.31, "Voronoi_volume_A3": 15.1, "from_the_nearest_Cu_site_A": 0.04, "Bader_charge_e": -0.19}, "emptiest_Cu_site_before_it_was_emptied": {"height_A": -1.16, "neighbours_A": {"Cu": [2.4, 2.49, 2.53, 2.53, 2.54, 2.54, 2.54, 2.59, 2.66], "Ti": [2.5]}, "next_atom_beyond_those_A": 3.12, "Voronoi_volume_A3": 12.5}, "nearest_atom_to_that_site_now_A": 1.76, "Bi_to_that_A": 5.03, "over_the_lowest_form_eV": {"r²SCAN": 0.67}}], "lowest_form_over_the_lowest_state_of_Bi_here_eV": {"r²SCAN": 0.06, "PBEsol": 0.17, "RPBE": 0.16}, "main_hops": [{"hop": 1, "between_forms": ["B", "D"], "atoms_that_move_A": [["Bi", 2.31], ["Cu", 1.5], ["Cu", 1.2], ["Cu", 1.1], ["Cu", 0.97], ["Cu", 0.94], ["Cu", 0.84], ["Cu", 0.81]], "Bi_at_the_top": {"height_A": -1.17, "neighbours_A": {"Cu": [2.51, 2.57, 2.59, 2.77, 2.83, 2.86], "Ti": [2.71, 2.85]}, "next_atom_beyond_those_A": 3.22, "Voronoi_volume_A3": 16.5, "Bader_charge_e": -0.26}, "top_over_its_two_ends_eV": {"r²SCAN": [0.64, 0.54]}, "top_over_the_lowest_form_eV": {"r²SCAN": 0.71}}, {"hop": 2, "between_forms": ["E", "B"], "atoms_that_move_A": [["Cu", 2.41], ["Cu", 0.94], ["Cu", 0.92], ["Cu", 0.84], ["Cu", 0.83]], "Cu_at_the_top": {"height_A": -1.08, "neighbours_A": {"Cu": [2.31, 2.37, 2.38, 2.69], "Ti": [2.52, 2.86]}, "next_atom_beyond_those_A": 2.96, "Voronoi_volume_A3": 14.9, "Bader_charge_e": -0.4}, "top_over_its_two_ends_eV": {"r²SCAN": [0.14, 0.74]}, "top_over_the_lowest_form_eV": {"r²SCAN": 0.81}}], "lowest_route_along_[-101]": {"highest_hop": 2, "migration_barrier_eV": {"r²SCAN": 0.81, "PBEsol": 0.81, "RPBE": 0.63}}, "lowest_route_along_[1-21]": {"highest_hop": 2, "migration_barrier_eV": {"r²SCAN": 0.81, "PBEsol": 0.81, "RPBE": 0.63}}}, {"defect": "Bi as an interstitial, or on a site beside an interstitial Cu atom", "not_calculated": "The learned potential put this defect's forms, and any routes that it found, over 1 eV above another's."}], "result": {"in the perfect crystal": {"carried_in_r²SCAN_by": "Bi in place of Cu, with one Cu vacancy", "activation_energy_eV": {"r²SCAN": 1.46, "PBEsol": 1.56, "RPBE": 1.27}}, "along [-101]": {"carried_in_r²SCAN_by": "Bi in place of Cu, with one Cu vacancy", "activation_energy_eV": {"r²SCAN": 0.87, "PBEsol": 0.98, "RPBE": 0.8}}, "along [1-21]": {"carried_in_r²SCAN_by": "Bi in place of Cu, with one Cu vacancy", "activation_energy_eV": {"r²SCAN": 0.87, "PBEsol": 0.98, "RPBE": 0.8}}, "easiest_top_over_the_lowest_state_in_the_perfect_crystal_eV": {"r²SCAN": 0.47, "PBEsol": 0.55, "RPBE": 0.32}, "easiest_direction_less_the_perfect_crystal_eV": {"r²SCAN": -0.59, "PBEsol": -0.58, "RPBE": -0.47}, "with_the_segregation_energy_counted": {"about": "That difference plus the segregation energy is the change in the activation energy of the flux of Bi, while it's dilute and in equilibrium with the perfect crystal. A strongly bound one soon fills its sites, and then gains less.", "easiest_direction_less_the_perfect_crystal_eV": {"r²SCAN": -0.99, "PBEsol": -1.01, "RPBE": -0.94}, "agreement": "The methods agree on the sign. In r²SCAN, PBEsol and RPBE that flux has a lower activation energy along the interface. They span 0.07 eV, or 7% of the largest."}, "log10_rates": {"about": "The common logarithm of (kT/h) exp(−E/kT), per second, with that activation energy as E. The prefactor is assumed, and entropies and correlation are left out, so it may be off by a few powers of ten.", "at_100_C": {"easiest direction": {"r²SCAN": 1.1, "PBEsol": -0.3, "RPBE": 2.1, "spread": 2.4}, "perfect crystal": {"r²SCAN": -6.8, "PBEsol": -8.2, "RPBE": -4.3, "spread": 3.9}}, "at_400_C": {"easiest direction": {"r²SCAN": 6.6, "PBEsol": 5.8, "RPBE": 7.2, "spread": 1.4}, "perfect crystal": {"r²SCAN": 2.2, "PBEsol": 1.5, "RPBE": 3.6, "spread": 2.1}}}}, "structures": {"of": "Bi in place of Cu, with one Cu vacancy, at the interface, relaxed in r²SCAN", "cell_A": [[7.5849, 4.3791, 0.0], [-7.5849, 4.3791, 0.0], [0.0, 0.0, 24.2582]], "interface_at_z_A": 12.13, "symbols": "N N N Ti Ti Ti N N N Ti Ti Ti N N N Ti Ti Ti Cu Cu Cu Cu Cu Cu Cu Cu Cu Cu Cu Cu Ti Ti Ti N N N Ti Ti Ti N N N Ti Ti Ti Ti Ti Ti N N N Ti Ti Ti N N N Ti Ti Ti Ti Ti Ti N N N Ti Ti Ti N N N Ti Ti Ti Cu Cu Cu Cu Cu Cu Cu Cu Cu Cu Cu Cu Cu Cu Cu Cu Cu Cu Cu Cu Cu Cu Cu Cu Cu Cu Cu Cu Cu Cu Cu Cu Cu Cu Cu Cu Cu Cu Cu Cu Cu Cu Cu Cu Cu Cu Cu Cu Cu Cu Cu Cu Cu Cu Cu Cu Cu Cu Cu Cu Cu Cu Cu Cu Cu Cu Cu Cu Cu Cu Bi", "lowest_form_A": [[-1.7, 2.94, 19.38], [0.83, 1.48, 19.42], [3.36, 0.02, 19.42], [2.54, 1.51, 20.56], [-2.52, 4.37, 20.56], [-0.04, 2.94, 20.56], [-4.22, 7.32, 19.38], [-1.7, 5.86, 19.42], [0.83, 4.4, 19.42], [0.01, 5.89, 20.56], [-5.05, 8.75, 20.56], [-2.57, 7.32, 20.56], [0.83, 7.32, 19.38], [3.36, 5.86, 19.42], [5.89, 4.4, 19.42], [5.06, 5.89, 20.56], [0.01, 8.75, 20.56], [2.49, 7.32, 20.56], [0.97, 2.94, 22.84], [2.03, 0.63, 22.84], [4.56, 0.86, 22.84], [-1.7, 2.94, 22.77], [-1.56, 7.32, 22.84], [-0.5, 5.01, 22.84], [2.03, 5.24, 22.84], [-4.22, 7.32, 22.77], [3.5, 7.32, 22.84], [4.56, 5.01, 22.84], [7.08, 5.24, 22.84], [0.83, 7.32, 22.77], [2.52, 1.51, 13.28], [-2.53, 4.38, 13.27], [-0.0, 2.98, 13.36], [-0.85, 1.49, 14.43], [1.66, 0.04, 14.41], [1.68, 2.95, 14.46], [3.36, 0.03, 15.64], [-1.7, 2.96, 15.67], [0.82, 1.48, 15.65], [-0.01, 0.03, 16.91], [-0.01, 2.95, 16.92], [2.52, 1.48, 16.92], [1.67, 2.94, 18.19], [-0.85, 1.48, 18.19], [1.68, 0.03, 18.18], [-0.01, 5.91, 13.26], [-5.05, 8.75, 13.26], [-2.55, 7.34, 13.27], [-3.38, 5.86, 14.42], [-0.86, 4.43, 14.44], [-0.86, 7.35, 14.41], [0.83, 4.42, 15.65], [-4.22, 7.33, 15.66], [-1.7, 5.87, 15.64], [-2.54, 4.41, 16.92], [-2.54, 7.33, 16.92], [-0.01, 5.87, 16.92], [-0.86, 7.32, 18.18], [-3.38, 5.86, 18.19], [-0.85, 4.41, 18.19], [5.01, 5.88, 13.34], [-0.01, 8.79, 13.16], [2.48, 7.34, 13.27], [1.68, 5.86, 14.41], [4.2, 4.4, 14.45], [4.18, 7.34, 14.44], [5.9, 4.41, 15.64], [0.83, 7.34, 15.63], [3.35, 5.87, 15.65], [2.52, 4.4, 16.92], [2.51, 7.33, 16.92], [5.04, 5.86, 16.92], [4.2, 7.32, 18.19], [1.68, 5.86, 18.19], [4.21, 4.41, 18.19], [2.14, 2.15, 0.64], [3.38, -0.02, 0.65], [0.82, -0.03, 0.65], [-0.4, 2.2, 0.65], [3.4, 1.41, 2.71], [2.14, 3.59, 2.71], [-0.39, 3.6, 2.7], [0.88, 1.4, 2.7], [-0.37, 0.64, 4.75], [-1.63, 2.83, 4.74], [0.9, 2.84, 4.76], [2.15, 0.65, 4.78], [0.91, -0.11, 6.86], [-0.34, 2.06, 6.79], [2.17, 2.08, 6.84], [3.43, -0.12, 6.81], [-0.27, 3.51, 8.79], [0.94, 1.3, 8.95], [3.42, 1.31, 8.88], [2.23, 3.52, 8.92], [1.24, 2.75, 11.09], [2.21, 0.44, 11.01], [-0.38, 6.53, 0.64], [0.86, 4.36, 0.65], [-1.7, 4.35, 0.64], [-2.93, 6.58, 0.65], [0.88, 5.79, 2.71], [-0.4, 7.97, 2.7], [-2.92, 7.97, 2.7], [-1.65, 5.78, 2.69], [-2.9, 5.01, 4.75], [-4.16, 7.21, 4.77], [-1.64, 7.19, 4.75], [-0.36, 5.02, 4.75], [-1.6, 4.26, 6.79], [-2.89, 6.43, 6.82], [-0.34, 6.45, 6.82], [0.94, 4.27, 6.81], [-2.84, 7.83, 8.9], [-1.58, 5.69, 8.86], [0.91, 5.72, 8.88], [-0.32, 7.89, 8.93], [-1.46, 7.06, 11.0], [-0.29, 4.85, 10.97], [-2.86, 5.0, 10.88], [-4.04, 7.04, 11.05], [4.67, 6.53, 0.64], [5.91, 4.36, 0.65], [3.35, 4.35, 0.64], [2.13, 6.58, 0.65], [5.94, 5.78, 2.69], [4.66, 7.97, 2.69], [2.13, 7.98, 2.71], [3.41, 5.78, 2.69], [2.17, 5.03, 4.76], [0.89, 7.22, 4.77], [3.42, 7.21, 4.75], [4.69, 5.02, 4.74], [3.46, 4.26, 6.83], [2.18, 6.46, 6.82], [4.7, 6.45, 6.77], [5.97, 4.22, 6.78], [2.2, 7.85, 8.91], [3.47, 5.68, 8.86], [5.96, 5.61, 8.72], [4.72, 7.9, 8.82], [3.57, 7.11, 10.99], [4.63, 4.7, 11.05], [2.17, 5.09, 10.91], [0.94, 7.16, 11.05], [-1.35, 2.38, 11.01]], "top_of_the_easiest_route_A": [[-1.7, 2.94, 19.38], [0.83, 1.48, 19.42], [3.36, 0.02, 19.42], [2.54, 1.51, 20.56], [-2.52, 4.37, 20.56], [-0.04, 2.94, 20.56], [-4.22, 7.32, 19.38], [-1.7, 5.86, 19.42], [0.83, 4.4, 19.42], [0.01, 5.89, 20.56], [-5.05, 8.75, 20.56], [-2.57, 7.32, 20.56], [0.83, 7.32, 19.38], [3.36, 5.86, 19.42], [5.89, 4.4, 19.42], [5.06, 5.89, 20.56], [0.01, 8.75, 20.56], [2.49, 7.32, 20.56], [0.97, 2.94, 22.84], [2.03, 0.63, 22.84], [4.56, 0.86, 22.84], [-1.7, 2.94, 22.77], [-1.56, 7.32, 22.84], [-0.5, 5.01, 22.84], [2.03, 5.24, 22.84], [-4.22, 7.32, 22.77], [3.5, 7.32, 22.84], [4.56, 5.01, 22.84], [7.08, 5.24, 22.84], [0.83, 7.32, 22.77], [2.58, 1.48, 13.27], [-2.51, 4.39, 13.26], [-0.04, 2.86, 13.38], [-0.85, 1.43, 14.48], [1.71, 0.02, 14.43], [1.7, 2.92, 14.43], [3.38, 0.01, 15.64], [-1.69, 2.93, 15.67], [0.86, 1.46, 15.67], [0.0, 0.0, 16.92], [0.0, 2.93, 16.93], [2.54, 1.48, 16.92], [1.68, 2.94, 18.19], [-0.85, 1.47, 18.19], [1.68, 0.02, 18.19], [0.06, 5.84, 13.27], [-5.03, 8.75, 13.28], [-2.5, 7.3, 13.14], [-3.34, 5.86, 14.41], [-0.83, 4.39, 14.43], [-0.83, 7.3, 14.41], [0.85, 4.38, 15.66], [-4.2, 7.31, 15.63], [-1.67, 5.85, 15.63], [-2.53, 4.4, 16.92], [-2.53, 7.31, 16.91], [0.0, 5.85, 16.92], [-0.85, 7.31, 18.19], [-3.37, 5.85, 18.18], [-0.84, 4.4, 18.19], [5.09, 5.86, 13.28], [0.03, 8.75, 13.31], [2.51, 7.3, 13.27], [1.71, 5.83, 14.45], [4.24, 4.38, 14.4], [4.22, 7.31, 14.42], [5.9, 4.37, 15.65], [0.86, 7.3, 15.65], [3.38, 5.85, 15.64], [2.54, 4.39, 16.92], [2.54, 7.31, 16.92], [5.06, 5.85, 16.92], [4.2, 7.32, 18.19], [1.68, 5.85, 18.19], [4.21, 4.4, 18.19], [2.07, 2.22, 0.65], [3.31, 0.05, 0.65], [0.76, 0.04, 0.65], [-0.47, 2.27, 0.64], [3.27, 1.54, 2.7], [2.01, 3.72, 2.69], [-0.52, 3.74, 2.69], [0.74, 1.53, 2.69], [-0.55, 0.83, 4.77], [-1.82, 3.03, 4.74], [0.7, 3.03, 4.74], [1.96, 0.83, 4.76], [0.66, 0.11, 6.84], [-0.6, 2.32, 6.79], [1.91, 2.32, 6.8], [3.17, 0.12, 6.83], [-0.7, 3.84, 8.75], [0.58, 1.58, 8.84], [3.11, 1.61, 8.9], [1.99, 3.85, 8.76], [1.72, 0.88, 10.97], [-0.82, 0.85, 11.07], [-1.95, 3.1, 11.04], [-0.46, 6.6, 0.66], [0.79, 4.43, 0.64], [-1.78, 4.42, 0.64], [-3.0, 6.65, 0.64], [0.75, 5.92, 2.71], [-0.52, 8.1, 2.72], [-3.05, 8.11, 2.71], [-1.79, 5.92, 2.7], [-3.11, 5.22, 4.75], [-4.36, 7.41, 4.75], [-1.82, 7.4, 4.78], [-0.56, 5.22, 4.75], [-1.89, 4.53, 6.76], [-3.16, 6.71, 6.81], [-0.6, 6.7, 6.87], [0.67, 4.53, 6.79], [-3.13, 8.17, 8.89], [-1.98, 5.99, 8.83], [0.59, 6.0, 8.97], [-0.66, 8.15, 9.02], [-1.11, 5.94, 11.04], [-3.34, 5.34, 11.01], [-4.26, 7.48, 11.03], [4.6, 6.59, 0.65], [5.85, 4.43, 0.65], [3.29, 4.42, 0.64], [2.06, 6.65, 0.65], [5.81, 5.91, 2.7], [4.53, 8.1, 2.7], [2.0, 8.1, 2.71], [3.28, 5.91, 2.7], [1.98, 5.22, 4.75], [0.7, 7.39, 4.79], [3.23, 7.4, 4.77], [4.51, 5.21, 4.76], [3.22, 4.53, 6.79], [1.92, 6.69, 6.85], [4.47, 6.71, 6.81], [5.74, 4.5, 6.85], [1.87, 8.16, 8.92], [3.18, 6.02, 8.87], [5.67, 5.99, 8.9], [4.44, 8.21, 8.86], [3.27, 7.61, 10.92], [4.36, 5.24, 10.95], [2.01, 5.66, 11.06], [0.62, 7.56, 11.1], [0.67, 3.51, 10.95]]}, "run_times": ["search for forms and paths on the learned potential PET-MAD, 13 runs (107 to 147 atoms): 2 to 3,515 s each on 8 vCPUs (AMD EPYC, Intel Xeon).", "search for forms and paths on the learned potential PET-MAD, 2 runs (146 to 148 atoms): 1,780 to 2,864 s each on 16 vCPUs (AMD EPYC).", "force constants on the learned potential PET-MAD, from which DFT's optimiser starts, 8 runs (146 to 147 atoms): 43 to 189 s each on 8 vCPUs (AMD EPYC, Intel Xeon).", "r²SCAN relaxations of forms, paths and saddles in the DFT code, 8 runs (146 to 147 atoms): 16 to 126 s each on one H100.", "r²SCAN single point, with a search for lower electronic states, in the DFT code, 15 runs (107 to 147 atoms): 36 to 67 s each on one H100.", "PBEsol stresses of the perfect crystal, for its lattice, in the DFT code (1 atoms): 4 s on 16 vCPUs (AMD EPYC).", "PBEsol single point, with a search for lower electronic states, in the DFT code, 8 runs (107 to 147 atoms): 23 to 44 s each on one H100.", "RPBE stresses of the perfect crystal, for its lattice, in the DFT code (1 atoms): 5 s on 16 vCPUs (AMD EPYC).", "RPBE single point, with a search for lower electronic states, in the DFT code, 8 runs (107 to 147 atoms): 25 to 43 s each on one H100.", "r²SCAN single point, with a search for lower electronic states, in the DFT code (147 atoms): 46 s on one H200.", "PBEsol single point, with a search for lower electronic states, in the DFT code (147 atoms): 26 s on one H200.", "RPBE single point, with a search for lower electronic states, in the DFT code (147 atoms): 28 s on one H200.", "r²SCAN relaxations of forms, paths and saddles in the DFT code, 5 runs (107 to 108 atoms): 203 to 614 s each on 8 vCPUs (AMD EPYC, AMD EPYC 9755)."]}